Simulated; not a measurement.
{"material": "P4₂/nmc HfO₂(100) on Pna2₁ CdP₂(100)", "family": "junctions of semiconductors and insulators", "design": {"substrate": "CdP2", "film": "HfO2 P4_2/nmc", "fit": 1}, "method": "One abrupt interface between two stoichiometric slabs in vacuum, at 0 K, with the film strained to the substrate. Indices are on the axes of each space group's standard setting. Each crystal was relaxed beforehand in r²SCAN+rVV10 in VASP. The learned potential PET-MAD ranked its faces and endings, and with D3 chose the arrangement, and but for magnetic metals and some other magnets set the film's thinning and inner displacements and each slab's far face, which DFT holds as they are. r²SCAN+rVV10 in our DFT code (PAW, 480 eV, dipole correction) relaxed up to 6 Å on each side of the interface, and the same atoms of each slab alone, for up to three pairs of endings. The values are those of the pair with the highest work of separation less the cost of its two cuts, which is the potential's less what the bare slabs gain in DFT. Band edges are those of the unstrained bulk crystals in HSE06, plus any spin–orbit shift from r²SCAN in VASP, lined up by the atoms' potentials in each slab's middle, and followed to the interface along any field there.", "check_against_measurements": {"summary": "The valence offsets were compared with published measurements on 103 pairs, whatever face was measured, and the conduction offsets on 40, many of them derived from measured gaps. They were 0.91 and 0.93 eV off (root mean square). Half of the valence offsets were within 0.38 eV, but 19 missed by over 1 eV, and the worst by 3.9 eV. Sorted afterwards, those with a face that is said to be made neutral by a partly filled plane, or with a warning of a field, did no better than predicting no change, and those with a gap of over 6 eV were about 1.2 eV off. The work and the dipole are unchecked. About a fifth of the library was added after this comparison: most of its magnets, ordered alloys and semimetals, every crystal of over 24 atoms, and those with Pr, Nd or a noble gas.", "properties": {"valence offset": {"bar": "missed, with a mean error in a change of 0.92 eV, against a bar of 0.35 and 1.76 for predicting no change", "least_change_taken_as_resolved": "0.95 eV"}, "conduction offset": {"bar": "missed, with a mean error in a change of 0.70 eV, against a bar of 0.35 and 1.42 for predicting no change", "least_change_taken_as_resolved": "0.95 eV"}}}, "warnings": ["Nothing tests how far the two crystals would react in time, or whether this interface could be grown. Other faces, endings or oxygen contents can give very different values."], "substrate": {"formula": "CdP2", "space_group": "Pna2_1", "lattice_lengths_A": [9.919, 5.402, 5.17], "face": "(100)", "cells_in_the_ending": 1, "outer_planes_before_relaxing": "Cd, P at 0.3 Å, P₂ at 1.5 Å, P at 2.7 Å", "on_the_relaxed_bare_face": "each element's outermost atom lies at a depth of 0.0 Å for P and 0.3 Å for Cd", "hse06_gap_eV": 2.12, "r2scan_rvv10_gap_without_spin_orbit_coupling_eV": 1.6, "spin_orbit_coupling_included": true, "bare_ionisation_energy_eV": 5.06, "bare_electron_affinity_eV": 2.94}, "film": {"formula": "HfO2", "space_group": "P4_2/nmc", "lattice_lengths_A": [3.564, 3.564, 5.152], "face": "(100)", "cells_in_the_ending": 1, "outer_planes_before_relaxing": "HfO₂, HfO₂ at 1.8 Å", "on_the_relaxed_bare_face": "each element's outermost atom lies at a depth of 0.0 Å for O and 0.3 Å for Hf", "note": "The lattice lengths are the unstrained crystal's, and the bare levels the strained film's.", "hse06_gap_eV": 6.3, "r2scan_rvv10_gap_without_spin_orbit_coupling_eV": 5.16, "spin_orbit_coupling_included": true, "bare_ionisation_energy_eV": 7.12, "bare_electron_affinity_eV": 0.82}, "fit": "3 cells of HfO₂(100) on 2 of CdP₂(100), with [001] along [001], in 55.9 Å² and 147 atoms; the film is strained by +1.1% and +0.3% in the plane and −0.5% along its normal", "values": {"valence_offset_eV": -2.63, "conduction_offset_eV": 1.56, "work_of_separation_J_per_m2": 1.01, "shortest_distance_across_A": 2.18, "interface_dipole_eV": -0.57, "alignment": "straddling (type I), with the lower conduction edge in CdP₂ and the higher valence edge in CdP₂"}, "standard_errors": {}, "definitions": {"valence_offset_eV": "The film's valence edge less the substrate's.", "conduction_offset_eV": "The film's conduction edge less the substrate's.", "work_of_separation_J_per_m2": "The energy to part the interface into two relaxed slabs, with the film still strained.", "shortest_distance_across_A": "The shortest distance between an atom of the substrate and one of the film.", "interface_dipole_eV": "How far joining raises the film's levels against the substrate's, from where a common vacuum level puts them."}, "search": ["the learned potential PET-MAD, with D3's dispersion, relaxed 32 placings, and has a work of separation of 1.05 J/m² for this one", "CdP₂ ends, before relaxing and in one cell of its face, in Cd, P at 0.3 Å, P₂ at 1.5 Å, P at 2.7 Å", "HfO₂ ends, before relaxing and in one cell of its face, in HfO₂, HfO₂ at 1.8 Å"], "other_endings": [], "bonding": "shortest distance across 2.18 Å (O–Cd, the film's atom first); contacts within 1.17 times their covalent radii and 0.7 Å of both atoms' shortest: O–Cd 5.4 per nm² at 2.18–2.46 Å, Hf–P 3.6 per nm² at 2.74–2.78 Å", "structure": {"cell_A": [[5.17, 0.0, 0.0], [0.0, 10.805, 0.0], [0.0, 0.0, 51.2]], "symbols": "Cd P P P P Cd Cd P P P P Cd Cd P P P P Cd Cd P P P P Cd Cd P P P P Cd Cd P P P P Cd Cd P P P P Cd Cd P P P P Cd Hf O O Hf O O Hf O O Hf O O Hf O O Hf O O Hf O O Hf O O Hf O O Hf O O Hf O O Hf O O Hf O O Hf O O Hf O O Hf O O Hf O O Hf O O Hf O O Hf O O Hf O O Hf O O Hf O O Hf O O Hf O O Hf O O Hf O O Hf O O Hf O O Hf O O Hf O O Hf O O Hf O O", "substrate_atoms": 48, "positions_from_the_learned_potential_A": [[2.79, 0.64, 7.02], [4.52, 2.5, 6.74], [3.41, 3.84, 8.03], [0.71, 1.5, 8.18], [1.79, 3.02, 9.29], [0.01, 4.85, 9.63], [2.59, 2.16, 11.52], [4.38, 0.32, 11.86], [3.36, 4.18, 12.98], [0.77, 1.23, 13.11], [1.79, 5.08, 14.23], [0.0, 3.24, 14.56], [2.59, 0.54, 16.48], [4.38, 2.38, 16.82], [3.36, 3.93, 17.94], [0.77, 1.48, 18.07], [1.79, 3.02, 19.19], [0.0, 4.86, 19.52], [2.66, 2.14, 21.35], [4.39, 0.3, 21.72], [3.35, 4.14, 22.8], [0.8, 1.26, 22.88], [1.79, 4.93, 24.09], [5.08, 3.09, 24.44], [2.79, 6.05, 7.02], [4.52, 7.9, 6.74], [3.41, 9.24, 8.03], [0.71, 6.9, 8.18], [1.79, 8.42, 9.29], [0.01, 10.25, 9.63], [2.59, 7.56, 11.52], [4.38, 5.72, 11.86], [3.36, 9.58, 12.98], [0.77, 6.63, 13.11], [1.79, 10.49, 14.23], [0.0, 8.64, 14.56], [2.59, 5.94, 16.48], [4.38, 7.79, 16.82], [3.36, 9.33, 17.94], [0.77, 6.88, 18.07], [1.79, 8.42, 19.19], [0.0, 10.26, 19.52], [2.54, 7.56, 21.5], [4.38, 5.76, 21.79], [3.34, 9.63, 22.9], [0.79, 6.59, 23.15], [1.86, 10.69, 24.13], [0.03, 8.8, 24.42], [2.64, 4.25, 44.13], [3.77, 6.05, 44.46], [1.34, 6.05, 44.4], [0.0, 6.05, 42.87], [4.0, 4.25, 42.62], [1.36, 4.25, 42.59], [2.2, 4.25, 40.67], [3.13, 6.05, 40.67], [0.56, 6.05, 40.83], [4.71, 6.05, 39.01], [3.7, 4.25, 39.01], [1.11, 4.25, 39.01], [2.14, 4.25, 37.23], [3.15, 6.04, 37.23], [0.58, 6.04, 37.23], [4.71, 6.05, 35.46], [3.7, 4.25, 35.46], [1.11, 4.25, 35.46], [2.14, 4.25, 33.69], [3.15, 6.04, 33.69], [0.58, 6.04, 33.69], [4.71, 6.05, 31.91], [3.7, 4.25, 31.91], [1.11, 4.25, 31.91], [2.19, 4.25, 30.22], [3.19, 6.04, 30.17], [0.6, 5.97, 30.15], [4.92, 6.07, 28.26], [3.86, 4.23, 28.28], [1.26, 4.21, 28.36], [2.42, 4.42, 26.72], [3.53, 6.15, 26.59], [1.04, 6.08, 26.7], [2.64, 7.85, 44.13], [3.77, 9.65, 44.46], [1.34, 9.65, 44.4], [0.0, 9.65, 42.87], [4.0, 7.85, 42.62], [1.36, 7.85, 42.59], [2.2, 7.85, 40.67], [3.13, 9.65, 40.67], [0.56, 9.65, 40.83], [4.71, 9.65, 39.01], [3.7, 7.85, 39.01], [1.11, 7.85, 39.01], [2.14, 7.85, 37.23], [3.15, 9.65, 37.23], [0.58, 9.64, 37.23], [4.71, 9.65, 35.46], [3.7, 7.85, 35.46], [1.11, 7.85, 35.46], [2.14, 7.85, 33.69], [3.15, 9.65, 33.69], [0.58, 9.64, 33.69], [4.71, 9.65, 31.91], [3.7, 7.85, 31.91], [1.11, 7.85, 31.91], [2.24, 7.85, 30.25], [3.15, 9.69, 30.1], [0.54, 9.78, 30.11], [4.83, 9.64, 28.2], [3.77, 7.85, 28.43], [1.15, 7.86, 28.55], [2.29, 7.81, 26.91], [3.2, 9.68, 26.65], [0.61, 9.02, 26.49], [2.64, 0.65, 44.13], [3.77, 2.45, 44.46], [1.34, 2.45, 44.4], [0.0, 2.45, 42.87], [4.0, 0.65, 42.62], [1.36, 0.65, 42.59], [2.2, 0.65, 40.67], [3.13, 2.45, 40.67], [0.56, 2.45, 40.83], [4.71, 2.45, 39.01], [3.7, 0.65, 39.01], [1.11, 0.65, 39.01], [2.14, 0.64, 37.23], [3.15, 2.44, 37.23], [0.58, 2.44, 37.23], [4.71, 2.45, 35.46], [3.7, 0.65, 35.46], [1.11, 0.65, 35.46], [2.14, 0.64, 33.69], [3.15, 2.44, 33.69], [0.58, 2.44, 33.69], [4.71, 2.45, 31.91], [3.7, 0.65, 31.91], [1.11, 0.65, 31.91], [2.11, 0.66, 30.18], [3.1, 2.44, 30.21], [0.54, 2.37, 30.06], [5.04, 2.51, 28.1], [3.91, 0.78, 28.18], [1.27, 0.57, 28.18], [2.53, 0.87, 26.64], [3.64, 2.61, 26.29], [1.13, 2.51, 26.46]], "relaxed_positions_A": [[2.79, 0.64, 7.02], [4.52, 2.5, 6.74], [3.41, 3.84, 8.03], [0.71, 1.5, 8.18], [1.79, 3.02, 9.29], [0.01, 4.85, 9.63], [2.59, 2.16, 11.52], [4.38, 0.32, 11.86], [3.36, 4.18, 12.98], [0.77, 1.23, 13.11], [1.79, 5.08, 14.23], [0.0, 3.24, 14.56], [2.59, 0.54, 16.48], [4.38, 2.38, 16.82], [3.36, 3.93, 17.94], [0.77, 1.48, 18.07], [1.79, 3.02, 19.19], [0.0, 4.86, 19.52], [2.65, 2.13, 21.36], [4.39, 0.28, 21.75], [3.34, 4.13, 22.82], [0.78, 1.28, 22.91], [1.81, 4.96, 24.13], [5.09, 3.12, 24.46], [2.79, 6.05, 7.02], [4.52, 7.9, 6.74], [3.41, 9.24, 8.03], [0.71, 6.9, 8.18], [1.79, 8.42, 9.29], [0.01, 10.25, 9.63], [2.59, 7.56, 11.52], [4.38, 5.72, 11.86], [3.36, 9.58, 12.98], [0.77, 6.63, 13.11], [1.79, 10.49, 14.23], [0.0, 8.64, 14.56], [2.59, 5.94, 16.48], [4.38, 7.79, 16.82], [3.36, 9.33, 17.94], [0.77, 6.88, 18.07], [1.79, 8.42, 19.19], [0.0, 10.26, 19.52], [2.54, 7.54, 21.5], [4.39, 5.74, 21.81], [3.33, 9.61, 22.95], [0.78, 6.6, 23.17], [1.85, 10.7, 24.16], [0.03, 8.78, 24.43], [2.61, 4.28, 44.16], [3.74, 6.07, 44.49], [1.31, 6.07, 44.43], [-0.03, 6.07, 42.91], [3.96, 4.27, 42.65], [1.33, 4.27, 42.62], [2.16, 4.28, 40.7], [3.09, 6.08, 40.7], [0.53, 6.07, 40.87], [4.68, 6.07, 39.04], [3.67, 4.27, 39.04], [1.07, 4.27, 39.04], [2.11, 4.27, 37.27], [3.12, 6.07, 37.27], [0.54, 6.07, 37.27], [4.68, 6.07, 35.49], [3.67, 4.27, 35.49], [1.07, 4.27, 35.49], [2.11, 4.27, 33.72], [3.12, 6.07, 33.72], [0.54, 6.07, 33.72], [4.68, 6.07, 31.94], [3.67, 4.27, 31.95], [1.07, 4.27, 31.94], [2.15, 4.28, 30.24], [3.14, 6.06, 30.23], [0.55, 6.0, 30.19], [4.89, 6.1, 28.28], [3.81, 4.26, 28.36], [1.21, 4.23, 28.4], [2.4, 4.45, 26.76], [3.51, 6.17, 26.65], [1.02, 6.1, 26.74], [2.61, 7.88, 44.16], [3.74, 9.68, 44.49], [1.31, 9.68, 44.43], [-0.03, 9.68, 42.91], [3.96, 7.88, 42.65], [1.33, 7.88, 42.62], [2.16, 7.88, 40.7], [3.09, 9.68, 40.7], [0.53, 9.68, 40.87], [4.68, 9.68, 39.04], [3.67, 7.88, 39.04], [1.07, 7.88, 39.04], [2.11, 7.87, 37.27], [3.12, 9.67, 37.27], [0.54, 9.67, 37.27], [4.68, 9.68, 35.49], [3.67, 7.88, 35.49], [1.07, 7.88, 35.49], [2.11, 7.87, 33.72], [3.12, 9.67, 33.72], [0.54, 9.67, 33.72], [4.68, 9.68, 31.94], [3.67, 7.88, 31.95], [1.07, 7.88, 31.94], [2.2, 7.88, 30.27], [3.11, 9.72, 30.17], [0.49, 9.79, 30.14], [4.8, 9.67, 28.22], [3.73, 7.88, 28.49], [1.12, 7.88, 28.57], [2.26, 7.85, 26.94], [3.17, 9.71, 26.72], [0.57, 9.05, 26.53], [2.61, 0.67, 44.16], [3.74, 2.47, 44.49], [1.31, 2.47, 44.43], [-0.03, 2.47, 42.91], [3.96, 0.67, 42.65], [1.33, 0.67, 42.62], [2.16, 0.67, 40.7], [3.09, 2.47, 40.7], [0.53, 2.47, 40.87], [4.68, 2.47, 39.04], [3.67, 0.67, 39.04], [1.07, 0.67, 39.04], [2.11, 0.67, 37.27], [3.12, 2.47, 37.27], [0.54, 2.46, 37.27], [4.68, 2.47, 35.49], [3.67, 0.67, 35.49], [1.07, 0.67, 35.49], [2.11, 0.67, 33.72], [3.12, 2.47, 33.72], [0.54, 2.46, 33.72], [4.68, 2.47, 31.94], [3.67, 0.67, 31.95], [1.07, 0.67, 31.94], [2.07, 0.68, 30.19], [3.05, 2.47, 30.28], [0.49, 2.39, 30.09], [5.0, 2.53, 28.13], [3.84, 0.81, 28.25], [1.21, 0.6, 28.21], [2.49, 0.9, 26.67], [3.62, 2.63, 26.36], [1.1, 2.54, 26.5]], "largest_force_eV_per_A": 0.075}, "run_times": ["structure search with the learned potential PET-MAD and D3 (147 atoms): 530 s on 16 vCPUs (AMD EPYC).", "r²SCAN+rVV10 potentials and edges of a bulk crystal in our DFT code, 2 runs (6 to 12 atoms): 4 to 7 s each on 16 vCPUs (AMD EPYC).", "HSE06 band edges of a bulk crystal in our DFT code, 2 runs (6 to 12 atoms): 7 to 13 s each on 16 vCPUs (AMD EPYC).", "r²SCAN+rVV10 relaxation of a slab in our DFT code, 3 runs (48 to 147 atoms): 38 to 1,001 s each on 16 vCPUs (AMD EPYC, Intel Xeon).", "r²SCAN+rVV10 single point of a slab in our DFT code, 3 runs (48 to 147 atoms): 17 to 167 s each on 16 vCPUs (AMD EPYC)."]}